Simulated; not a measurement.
{"material": "Pn-3m SiC₂N₄(110) on Fd-3m Ge(110)", "family": "junctions of semiconductors and insulators", "design": {"substrate": "Ge", "film": "SiC2N4", "fit": 1}, "method": "One abrupt interface between two stoichiometric slabs in vacuum, at 0 K, with the film strained to the substrate. Each crystal was relaxed beforehand in r²SCAN+rVV10 in VASP. The learned potential PET-MAD ranked its faces and endings, and with D3 chose the arrangement, and but for a ferromagnet set the film's thinning and inner displacements and each slab's far face, which DFT holds as they are. r²SCAN+rVV10 in our DFT code (PAW, 480 eV, dipole correction) relaxed up to 6 Å on each side of the interface, and the same atoms of each slab alone, for up to three pairs of endings. The values are those of the pair with the highest work of separation less what its two cuts cost in the potential. Band edges are those of the unstrained bulk crystals in HSE06, plus any spin–orbit shift from r²SCAN in VASP, lined up by the atoms' potentials in each slab's middle, and followed to the interface along any field there.", "check_against_measurements": {"summary": "The valence offsets were compared with published measurements on 103 pairs, whatever face was measured, and the conduction offsets on 40, many of them derived from measured gaps. They were 0.91 and 0.93 eV off (root mean square). Half of the valence offsets were within 0.38 eV, but 19 missed by over 1 eV, and the worst by 3.9 eV. Sorted afterwards, those with a face that is said to be made neutral by a partly filled plane, or with a warning of a field, did no better than predicting no change, and those with a gap of over 6 eV were about 1.2 eV off. The work and the dipole are unchecked. About a fifth of the library was added after this comparison: most of its magnets, ordered alloys and semimetals, every crystal of over 24 atoms, and those with Pr, Nd or a noble gas.", "properties": {"valence offset": {"bar": "missed, with a mean error in a change of 0.92 eV, against a bar of 0.35 and 1.76 for predicting no change", "least_change_taken_as_resolved": "0.95 eV"}, "conduction offset": {"bar": "missed, with a mean error in a change of 0.70 eV, against a bar of 0.35 and 1.42 for predicting no change", "least_change_taken_as_resolved": "0.95 eV"}}}, "warnings": ["Nothing tests whether the two crystals would react, or whether this interface could be grown. Other faces, endings or oxygen contents can give very different values."], "caution": "Some of these results are doubtful; see the notes after them.", "substrate": {"formula": "Ge", "space_group": "Fd-3m", "lattice_lengths_A": [5.658, 5.658, 5.658], "face": "(110)", "cells_in_the_ending": 1, "outer_planes_before_relaxing": "Ge₂, Ge₂ at 2.0 Å", "hse06_gap_eV": 0.67, "spin_orbit_coupling_included": true, "bare_ionisation_energy_eV": 4.54, "bare_electron_affinity_eV": 3.87}, "film": {"formula": "SiC2N4", "space_group": "Pn-3m", "lattice_lengths_A": [6.639, 6.639, 6.639], "face": "(110)", "cells_in_the_ending": 1, "outer_planes_before_relaxing": "N, C at 1.0 Å, N at 2.0 Å", "hse06_gap_eV": 5.56, "spin_orbit_coupling_included": false, "bare_ionisation_energy_eV": 8.29, "bare_electron_affinity_eV": 2.72}, "fit": "1 cell of SiC₂N₄(110) on 3 of Ge(110), with [001] along [1-1-2], in 67.9 Å² and 128 atoms; the film is strained by +4.4% and +4.4% in the plane and −7.0% along its normal", "values": {"valence_offset_eV": -2.77, "conduction_offset_eV": 2.13, "work_of_separation_J_per_m2": 1.23, "shortest_distance_across_A": 1.93, "interface_dipole_eV": 0.98, "alignment": "straddling (type I), with the lower conduction edge in Ge and the higher valence edge in Ge"}, "standard_errors": {"valence_offset_eV": 0.06, "conduction_offset_eV": 0.06}, "definitions": {"valence_offset_eV": "The film's valence edge less the substrate's.", "conduction_offset_eV": "The film's conduction edge less the substrate's.", "work_of_separation_J_per_m2": "The energy to part the interface into two relaxed slabs, with the film still strained.", "shortest_distance_across_A": "The shortest distance between an atom of the substrate and one of the film.", "interface_dipole_eV": "How far joining raises the film's levels against the substrate's, from where a common vacuum level puts them.", "standard_errors": "Rough allowances for tied endings, a field in a slab or charge in r²SCAN's bands. They aren't statistical, and leave out the method's own error."}, "search": ["the learned potential PET-MAD, with D3's dispersion, relaxed 32 placings, and has a work of separation of 1.19 J/m² for this one", "Ge ends, before relaxing and in one cell of its face, in Ge₂, Ge₂ at 2.0 Å", "SiC₂N₄ ends, before relaxing and in one cell of its face, in N, C at 1.0 Å, N at 2.0 Å"], "other_endings": [], "bonding": "shortest distance across 1.93 Å (N–Ge, the film's atom first); contacts within 1.17 times their covalent radii and 0.7 Å of both atoms' shortest: N–Ge 2.9 per nm² at 1.93–2.16 Å, Si–Ge 1.5 per nm² at 2.43 Å", "structure": {"cell_A": [[4.001, 5.658, 0.0], [-8.002, 5.658, 0.0], [0.0, 0.0, 51.2]], "symbols": "Ge Ge Ge Ge Ge Ge Ge Ge Ge Ge Ge Ge Ge Ge Ge Ge Ge Ge Ge Ge Ge Ge H H Ge Ge Ge Ge Ge Ge Ge Ge Ge Ge Ge Ge Ge Ge Ge Ge Ge Ge Ge Ge Ge Ge H H Ge Ge Ge Ge Ge Ge Ge Ge Ge Ge Ge Ge Ge Ge Ge Ge Ge Ge Ge Ge Ge Ge H H N C N Si Si C C N N N N N N C C N N Si Si C C N N N N N N C C N N Si Si C C N N N N N N C C N N Si Si C C N N N N N C N", "substrate_atoms": 72, "positions_from_the_learned_potential_A": [[-2.0, 9.89, 8.11], [-4.0, 8.51, 8.11], [-4.0, 7.08, 10.08], [-2.0, 5.66, 10.08], [-6.0, 4.25, 12.08], [-4.0, 8.49, 12.08], [-4.0, 7.07, 14.08], [-6.0, 5.66, 14.08], [-6.0, 4.24, 16.08], [-4.0, 8.49, 16.08], [-4.0, 7.07, 18.08], [-2.0, 5.66, 18.08], [-6.0, 4.24, 20.08], [-4.0, 8.49, 20.08], [-4.0, 7.07, 22.08], [-6.0, 5.66, 22.08], [-6.0, 4.25, 24.08], [-4.01, 8.51, 24.04], [-3.98, 7.03, 25.96], [-2.01, 5.58, 26.11], [-1.8, 9.61, 27.57], [-3.99, 8.6, 27.82], [-6.0, 5.14, 6.86], [-3.99, 7.6, 6.86], [2.0, 4.23, 8.11], [0.0, 2.85, 8.11], [0.0, 1.42, 10.08], [-6.0, 5.66, 10.08], [2.0, 4.25, 12.08], [0.0, 2.83, 12.08], [0.0, 1.41, 14.08], [2.0, 5.66, 14.08], [2.0, 4.24, 16.08], [0.0, 2.83, 16.08], [0.0, 1.41, 18.08], [-6.0, 5.66, 18.08], [2.0, 4.24, 20.08], [0.0, 2.83, 20.08], [0.0, 1.41, 22.08], [2.0, 5.66, 22.08], [2.0, 4.28, 24.14], [0.01, 2.82, 24.13], [-0.02, 1.58, 26.28], [-6.06, 5.77, 26.02], [1.98, 4.3, 28.26], [0.06, 2.67, 28.58], [2.0, 5.14, 6.86], [0.01, 1.94, 6.86], [-2.0, 4.23, 8.11], [-4.0, 2.85, 8.11], [0.0, 7.08, 10.08], [2.0, 5.66, 10.08], [-2.0, 4.25, 12.08], [-4.0, 2.83, 12.08], [-0.0, 7.07, 14.08], [-2.0, 5.66, 14.08], [-2.0, 4.24, 16.08], [-4.0, 2.83, 16.08], [-0.0, 7.07, 18.08], [2.0, 5.66, 18.08], [-2.0, 4.24, 20.08], [-4.0, 2.83, 20.08], [-0.0, 7.07, 22.08], [-2.0, 5.66, 22.08], [-2.01, 4.21, 24.09], [-0.01, 8.46, 24.09], [-0.02, 7.03, 26.1], [2.05, 5.69, 26.2], [-2.08, 3.95, 28.04], [-0.06, 8.1, 28.31], [-2.0, 5.14, 6.86], [0.01, 7.6, 6.86], [1.19, 5.14, 44.34], [1.14, 3.98, 44.07], [1.12, 2.72, 43.82], [0.76, 1.9, 42.46], [-0.65, 8.4, 41.98], [-2.09, 1.78, 42.25], [-5.69, 5.13, 42.47], [0.69, 7.57, 42.15], [-0.93, 1.55, 42.29], [-4.81, 4.26, 42.54], [-6.5, 6.0, 42.46], [-2.01, 7.7, 41.43], [1.3, 2.58, 40.97], [-2.64, 6.89, 40.78], [1.42, 3.72, 40.57], [-3.37, 6.17, 40.17], [1.53, 4.85, 40.17], [-3.99, 5.38, 38.82], [2.16, 5.63, 38.81], [-6.92, 5.51, 38.82], [-2.91, 2.69, 38.82], [3.88, 5.59, 38.82], [-5.71, 5.43, 38.81], [1.5, 7.2, 38.81], [-3.32, 3.82, 38.82], [1.56, 4.85, 37.44], [-3.36, 6.16, 37.46], [1.1, 4.09, 36.63], [-2.91, 6.92, 36.63], [0.63, 3.34, 35.81], [-2.47, 7.68, 35.81], [0.01, 2.55, 34.45], [-1.84, 8.46, 34.45], [-2.92, 2.68, 34.45], [-6.91, 5.52, 34.45], [-0.12, 8.42, 34.46], [-1.71, 2.6, 34.45], [-2.5, 10.03, 34.45], [0.68, 0.99, 34.45], [-2.38, 7.67, 33.04], [0.5, 3.33, 33.01], [-2.72, 6.55, 32.74], [1.41, 3.52, 32.25], [-3.08, 5.43, 32.44], [2.32, 3.7, 31.46], [-3.49, 4.44, 31.16], [2.84, 4.98, 30.46], [-6.32, 4.74, 30.79], [-2.34, 1.84, 31.17], [-3.47, 10.71, 30.56], [-5.16, 4.44, 30.96], [2.19, 6.43, 31.06], [-2.87, 2.91, 31.36], [-2.75, 5.13, 29.69], [-3.16, 6.29, 29.43], [-3.6, 7.38, 29.25]], "relaxed_positions_A": [[-2.0, 9.89, 8.11], [-4.0, 8.51, 8.11], [-4.0, 7.08, 10.08], [-2.0, 5.66, 10.08], [-6.0, 4.25, 12.08], [-4.0, 8.49, 12.08], [-4.0, 7.07, 14.08], [-6.0, 5.66, 14.08], [-6.0, 4.24, 16.08], [-4.0, 8.49, 16.08], [-4.0, 7.07, 18.08], [-2.0, 5.66, 18.08], [-6.0, 4.24, 20.08], [-4.0, 8.49, 20.08], [-4.0, 7.07, 22.08], [-6.0, 5.66, 22.08], [-5.99, 4.24, 24.08], [-4.01, 8.52, 24.02], [-3.99, 7.02, 25.91], [-2.02, 5.57, 26.11], [-1.75, 9.6, 27.54], [-3.95, 8.59, 27.76], [-6.0, 5.14, 6.86], [-3.99, 7.6, 6.86], [2.0, 4.23, 8.11], [0.0, 2.85, 8.11], [0.0, 1.42, 10.08], [-6.0, 5.66, 10.08], [2.0, 4.25, 12.08], [0.0, 2.83, 12.08], [0.0, 1.41, 14.08], [2.0, 5.66, 14.08], [2.0, 4.24, 16.08], [0.0, 2.83, 16.08], [0.0, 1.41, 18.08], [-6.0, 5.66, 18.08], [2.0, 4.24, 20.08], [0.0, 2.83, 20.08], [0.0, 1.41, 22.08], [2.0, 5.66, 22.08], [2.0, 4.29, 24.13], [0.01, 2.82, 24.12], [-0.04, 1.6, 26.25], [-6.06, 5.78, 26.03], [2.01, 4.26, 28.22], [0.07, 2.65, 28.58], [2.0, 5.14, 6.86], [0.01, 1.94, 6.86], [-2.0, 4.23, 8.11], [-4.0, 2.85, 8.11], [0.0, 7.08, 10.08], [2.0, 5.66, 10.08], [-2.0, 4.25, 12.08], [-4.0, 2.83, 12.08], [0.0, 7.07, 14.08], [-2.0, 5.66, 14.08], [-2.0, 4.24, 16.08], [-4.0, 2.83, 16.08], [0.0, 7.07, 18.08], [2.0, 5.66, 18.08], [-2.0, 4.24, 20.08], [-4.0, 2.83, 20.08], [0.0, 7.07, 22.08], [-2.0, 5.66, 22.08], [-2.0, 4.21, 24.08], [-0.0, 8.45, 24.09], [-0.04, 7.01, 26.06], [2.06, 5.7, 26.18], [-2.04, 3.93, 27.99], [-0.02, 8.08, 28.3], [-2.0, 5.14, 6.86], [0.01, 7.6, 6.86], [1.18, 5.13, 44.34], [1.14, 3.97, 44.07], [1.11, 2.71, 43.83], [0.75, 1.88, 42.46], [-0.66, 8.39, 41.98], [-2.1, 1.76, 42.25], [-5.7, 5.12, 42.47], [0.69, 7.56, 42.15], [-0.94, 1.54, 42.29], [-4.81, 4.24, 42.54], [-6.5, 5.98, 42.46], [-2.02, 7.69, 41.44], [1.29, 2.57, 40.98], [-2.65, 6.87, 40.78], [1.41, 3.7, 40.58], [-3.37, 6.15, 40.18], [1.53, 4.83, 40.17], [-4.0, 5.37, 38.82], [2.15, 5.62, 38.82], [-6.92, 5.5, 38.82], [-2.91, 2.67, 38.82], [3.87, 5.58, 38.83], [-5.72, 5.41, 38.82], [1.49, 7.19, 38.81], [-3.33, 3.81, 38.82], [1.55, 4.84, 37.45], [-3.37, 6.15, 37.46], [1.09, 4.07, 36.63], [-2.92, 6.91, 36.63], [0.63, 3.33, 35.81], [-2.48, 7.66, 35.81], [0.01, 2.54, 34.45], [-1.85, 8.45, 34.45], [-2.92, 2.67, 34.45], [-6.91, 5.5, 34.45], [-0.13, 8.41, 34.46], [-1.72, 2.58, 34.45], [-2.51, 10.02, 34.45], [0.67, 0.98, 34.45], [-2.39, 7.64, 33.07], [0.49, 3.3, 33.03], [-2.73, 6.54, 32.73], [1.38, 3.54, 32.25], [-3.09, 5.44, 32.4], [2.26, 3.75, 31.44], [-3.51, 4.42, 31.12], [2.82, 4.98, 30.39], [-6.34, 4.71, 30.78], [-2.33, 1.84, 31.16], [-3.49, 10.66, 30.56], [-5.18, 4.42, 30.97], [2.22, 6.45, 31.02], [-2.88, 2.9, 31.39], [-2.76, 5.09, 29.67], [-3.15, 6.27, 29.39], [-3.54, 7.36, 29.18]], "largest_force_eV_per_A": 0.055}, "notes_on_the_results": {"known_limit": "An outer plane is only partly filled on SiC₂N₄(110) (which keeps N of a plane of N₂). Such a face's bare levels may be far from a real surface's, and so may the line-up where the crystals hardly bond. The comparison with measurements didn't count these among its partly filled polar planes. Our DFT code often warns that a k-mesh, which is shifted off Γ, lacks the crystal's symmetry. For 107 bulk crystals with that warning, the HSE06 gaps were within 0.1 eV of VASP's. Its effect on the slabs is untested. A slab of diamond, Si, Ge or a Si–Ge alloy has its far face, away from the interface, capped with hydrogen, which the counts of atoms include.", "warnings": ["Alone, the slab of Ge has states deep in its gap, as a face that isn't fully reconstructed does. Its bare levels, the dipole and the work may therefore be far from a real surface's.", "The slab of SiC₂N₄ carries a field, by which its levels are put 0.36 eV higher at the interface than in its middle. The values are less sure for that.", "Alone, the slab of SiC₂N₄ has states deep in its gap, as a face that isn't fully reconstructed does. Its bare levels, the dipole and the work may therefore be far from a real surface's.", "The interface has rearranged, moving an atom of N in SiC₂N₄ by 2.4 Å. The work includes that, and another search could end elsewhere."]}, "run_times": ["structure search with the learned potential PET-MAD and D3 (128 atoms): 400 s on 16 vCPUs (AMD EPYC).", "r²SCAN+rVV10 potentials and edges of a bulk crystal in our DFT code, 2 runs (2 to 14 atoms): 3 to 5 s each on 16 vCPUs (AMD EPYC).", "HSE06 band edges of a bulk crystal in our DFT code, 2 runs (2 to 14 atoms): 4 to 7 s each on 16 vCPUs (AMD EPYC).", "r²SCAN+rVV10 relaxation of a slab in our DFT code, 4 runs (56 to 128 atoms): 29 to 336 s each on 16 vCPUs (AMD EPYC, Intel Xeon).", "r²SCAN+rVV10 single point of a slab in our DFT code, 3 runs (56 to 128 atoms): 17 to 115 s each on 16 vCPUs (AMD EPYC, Intel Xeon)."]}